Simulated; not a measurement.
{"material": "amorphous Si₉₄Mg₆ oxide", "family": "silicate, aluminate and oxynitride glasses", "design": {"Al": 0, "Mg": 6, "Sr": 0, "La": 0, "Y": 0, "Sc": 0, "Ta": 0, "Ti": 0, "nitrogen": 0}, "nominal_atomic_percent": {"Si": 31.97, "Mg": 2.04, "O": 65.99}, "method": "One small cell of this glass, which a learned potential quenched from the melt. r²SCAN in the DFT code relaxed the atoms without spin, in a cell whose volume the potential had set, and HSE06 was run on the result. A gap lies between a cell's highest filled and lowest empty levels at Γ, so tail and defect states count. The formation energy is from the elements' crystals and O₂ and N₂ molecules, with no correction. The quench is many orders of magnitude faster than any real melt's, and the glass has no hydrogen or pores, so a deposited film may be denser or lighter. This composition may crystallise or unmix when it is really melted.", "check_against_measurements": "None of these values has been checked against measurements.", "atoms_in_the_cell": {"Mg": 1, "O": 53, "Si": 26}, "shows_crystalline_order": false, "formation_energy_ev_per_atom": -2.925, "r2scan_gap_ev": 5.325, "hse06_gap_ev": 6.426, "relaxation": {"converged": true, "steps": 8, "energy_change_ev": -0.086, "largest_force_left_ev_per_angstrom": 0.03}, "structure_from_the_learned_potential": {"cubic_cell_side_angstrom": 10.644, "positions_angstrom": {"Mg": [[9.117, 7.872, 1.409]], "O": [[4.591, 8.373, 8.303], [4.617, 2.842, 0.632], [6.245, 6.946, 6.83], [1.585, 6.86, 4.34], [0.317, 7.535, 0.165], [3.123, 6.826, 6.683], [8.468, 0.092, 4.715], [10.082, 5.124, 4.247], [0.331, 10.534, 4.637], [9.075, 10.616, 9.182], [9.576, 9.75, 6.767], [10.388, 3.421, 2.351], [7.941, 3.038, 8.996], [0.141, 0.133, 0.572], [9.587, 4.095, 0.018], [1.413, 1.144, 2.624], [6.476, 1.63, 4.406], [1.808, 4.576, 6.969], [8.195, 9.751, 0.856], [10.594, 6.405, 6.197], [7.039, 3.694, 0.856], [7.308, 4.54, 6.999], [2.62, 0.871, 4.988], [4.189, 6.764, 3.561], [5.832, 8.38, 0.796], [2.938, 0.738, 0.582], [5.646, 0.341, 0.481], [7.736, 6.67, 1.128], [5.019, 4.309, 2.71], [10.436, 6.972, 2.577], [1.186, 5.184, 1.016], [2.949, 9.429, 6.581], [7.275, 9.06, 8.025], [1.87, 8.127, 8.65], [0.415, 5.904, 8.714], [4.516, 1.141, 2.696], [5.974, 5.293, 4.887], [6.552, 6.955, 9.389], [9.723, 8.146, 8.744], [9.737, 8.188, 4.605], [6.468, 10.068, 2.799], [0.64, 2.627, 4.651], [5.299, 5.622, 0.538], [2.327, 7.451, 1.899], [8.609, 1.676, 0.508], [3.418, 4.724, 4.885], [9.856, 3.996, 7.306], [1.135, 2.593, 0.368], [8.748, 2.802, 4.207], [2.907, 9.076, 3.914], [4.916, 10.301, 4.939], [8.11, 2.054, 6.579], [4.635, 4.805, 7.137]], "Si": [[3.195, 5.213, 6.434], [10.138, 3.562, 3.919], [6.504, 9.79, 1.208], [1.403, 1.12, 1.024], [7.98, 1.628, 5.006], [8.342, 3.406, 7.47], [0.265, 3.851, 0.912], [5.598, 0.468, 3.712], [6.049, 5.376, 6.498], [4.412, 1.279, 1.071], [6.148, 7.876, 8.146], [8.871, 9.379, 8.149], [1.23, 1.166, 4.221], [8.254, 3.165, 10.576], [10.59, 6.705, 4.507], [3.327, 10.06, 5.14], [0.468, 7.442, 9.157], [5.498, 4.126, 1.168], [0.956, 6.725, 1.459], [4.657, 5.252, 3.951], [3.13, 8.171, 7.587], [2.765, 7.54, 3.47], [0.306, 5.217, 7.23], [9.682, 9.726, 5.157], [6.373, 6.866, 0.357], [9.211, 0.252, 0.108]]}}, "structure_relaxed_by_dft": {"cubic_cell_side_angstrom": 10.644, "positions_angstrom": {"Mg": [[9.138, 7.811, 1.325]], "O": [[4.553, 8.394, 8.259], [4.608, 2.839, 0.639], [6.216, 6.941, 6.826], [1.597, 6.914, 4.329], [0.349, 7.521, 0.15], [3.094, 6.805, 6.687], [8.523, 0.131, 4.71], [10.148, 5.138, 4.294], [0.384, 10.503, 4.732], [9.029, 10.632, 9.166], [9.539, 9.699, 6.775], [10.41, 3.432, 2.377], [7.967, 3.056, 9.005], [0.139, 0.121, 0.536], [9.588, 4.113, 0.05], [1.337, 1.091, 2.638], [6.505, 1.644, 4.423], [1.772, 4.565, 6.929], [8.206, 9.749, 0.853], [10.617, 6.481, 6.228], [7.034, 3.685, 0.849], [7.268, 4.534, 7.024], [2.66, 0.88, 4.938], [4.197, 6.74, 3.535], [5.869, 8.365, 0.847], [2.934, 0.742, 0.623], [5.642, 0.332, 0.497], [7.767, 6.611, 1.045], [5.036, 4.264, 2.735], [10.444, 6.962, 2.541], [1.208, 5.17, 1.014], [2.922, 9.408, 6.507], [7.241, 9.04, 8.044], [1.831, 8.166, 8.594], [0.421, 5.913, 8.704], [4.55, 1.156, 2.707], [5.957, 5.277, 4.899], [6.462, 6.947, 9.391], [9.685, 8.15, 8.8], [9.735, 8.201, 4.585], [6.495, 10.089, 2.812], [0.636, 2.606, 4.668], [5.298, 5.617, 0.588], [2.346, 7.427, 1.875], [8.633, 1.692, 0.508], [3.394, 4.727, 4.875], [9.828, 4.05, 7.278], [1.114, 2.575, 0.386], [8.748, 2.851, 4.226], [2.967, 9.088, 3.851], [4.938, 10.315, 4.949], [8.136, 2.061, 6.589], [4.602, 4.798, 7.14]], "Si": [[3.173, 5.194, 6.428], [10.161, 3.574, 3.945], [6.51, 9.791, 1.224], [1.39, 1.11, 1.037], [8.009, 1.656, 5.015], [8.334, 3.424, 7.471], [0.272, 3.849, 0.93], [5.627, 0.484, 3.73], [6.013, 5.367, 6.512], [4.416, 1.281, 1.086], [6.098, 7.869, 8.136], [8.829, 9.367, 8.161], [1.229, 1.154, 4.246], [8.265, 3.18, 10.583], [10.616, 6.733, 4.533], [3.347, 10.062, 5.097], [0.462, 7.458, 9.14], [5.497, 4.115, 1.184], [0.975, 6.71, 1.447], [4.649, 5.234, 3.959], [3.1, 8.175, 7.541], [2.791, 7.542, 3.438], [0.301, 5.243, 7.218], [9.691, 9.724, 5.175], [6.371, 6.849, 0.362], [9.206, 0.259, 0.095]]}}, "run_times": ["a learned potential's quench at 7 K/ps in LAMMPS, 4 melts to a run, 4 runs (400 atoms): 2,700 to 3,580 s each on 4 vCPUs (AMD EPYC, Intel Xeon).", "a learned potential's quench of 6 small cells in LAMMPS (79 atoms): 236 s on 4 vCPUs (AMD EPYC).", "r²SCAN relaxation, 6 runs (79 to 80 atoms): 31 to 127 s each on 16 vCPUs (AMD EPYC, Intel Xeon).", "r²SCAN single point, 6 runs (79 to 80 atoms): 6 to 15 s each on 16 vCPUs (AMD EPYC, Intel Xeon).", "HSE06 single point, 6 runs (79 to 80 atoms): 15 to 91 s each on 16 vCPUs (AMD EPYC, Intel Xeon)."]}